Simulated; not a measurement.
{"material": "P6₃/mcm Sc₅Si₃(0001) on P6₃/mmc InSe(0001)", "family": "metals on semiconductors and insulators", "design": {"substrate": "InSe", "film": "Sc5Si3", "fit": 1}, "method": "One abrupt interface between two stoichiometric slabs in vacuum, at 0 K, with the film strained to the substrate. Indices are on the axes of each space group's standard setting. Each crystal was relaxed beforehand in r²SCAN+rVV10 in VASP. The learned potential PET-MAD ranked its faces and endings, and with D3 chose the arrangement, and but for magnetic metals and some other magnets set the film's thinning and inner displacements and each slab's far face, which DFT holds as they are. r²SCAN+rVV10 in our DFT code (PAW, 480 eV, dipole correction) relaxed up to 6 Å on each side of the interface, and the same atoms of each slab alone, for up to three pairs of endings. The values are those of the pair with the highest work of separation less the cost of its two cuts, which is the potential's less what the bare slabs gain in DFT. Band edges are those of the unstrained bulk crystals in HSE06, plus any spin–orbit shift from r²SCAN in VASP, lined up by the atoms' potentials in each slab's middle, and followed to the interface along any field there.", "check_against_measurements": {"summary": "The barriers were compared with published measurements on 249 pairs, whatever face was measured and with a pair's two barriers related by its measured gap, and were 0.45 eV off for electrons and 0.53 for holes (root mean square), with the largest misses on wide gaps. Their differences between two substrates under one metal beat predicting none, though for electrons only narrowly without the gaps of over 5 eV, but those between two metals on one substrate didn't: they were 0.44 eV off against 0.38, though 70% of those measured at 0.2 eV or more had the right sign. The works were compared with those of 62 pairs, mostly from liquid drops on ceramics or glass and then raised by 28% (the median by which the solid metals' calculated surface energies exceed their liquids' measured surface tensions), and were 0.76 J/m² too high on average, most of all on nitrides, SiC and diamond, and their differences were worse than predicting none (1.04 against 0.54 J/m²). The dipole is unchecked. Where two metals' barriers were calculated to differ by 0.65 eV or more, the measured difference was typically a third of that, so a ranking of metals is the calculation's, and may not hold in real contacts. The 25 electron barriers that were calculated at 0.6 eV or less, with 1.5 eV or more for holes, were 0.5 eV too low on average. About a fifth of the library was added after this comparison: most of its magnets, ordered alloys and semimetals, every crystal of over 24 atoms, and those with Pr, Nd or a noble gas. Eleven electron barriers with those metals, seven of them Cr's, were then 0.77 eV off, or 0.43 without Cr on BN, which was 2.2 eV too low. Three more were stopped unfinished.", "properties": {"electron barrier": {"bar": "missed, with an error in a change of substrate of 0.63 eV, against a bar of 0.40 and 1.31 for predicting no change", "least_change_taken_as_resolved": "0.65 eV"}, "hole barrier": {"bar": "missed, with an error in a change of substrate of 0.80 eV, against a bar of 0.40 and 1.71 for predicting no change", "least_change_taken_as_resolved": "0.8 eV"}}, "failed": {"a barrier's change between two metals on one substrate": "an error of 0.44 eV, against a bar of 0.40 and 0.38 for predicting no change", "work of separation": "an error in a change of 1.04 J/m², against a bar of 0.45 and 0.54 for predicting no change"}}, "known_limit": "Against measurements of liquid metals on crystals with a gap, this method's works of separation did worse than predicting no change. They are those of ideal, clean faces, and can be many times the measured ones, above all on diamond, SiC and nitrides.", "warnings": ["Nothing tests how far the two crystals would react in time, or whether this interface could be grown. Other faces, endings or oxygen contents can give very different values."], "caution": "Some of these results are doubtful; see the notes after them.", "substrate": {"formula": "InSe", "space_group": "P6_3/mmc", "lattice_lengths_A": [4.026, 4.026, 16.911], "face": "(0001)", "cells_in_the_ending": 1, "outer_planes_before_relaxing": "Se, In at 1.3 Å", "on_the_relaxed_bare_face": "each element's outermost atom lies at a depth of 0.0 Å for Se and 1.3 Å for In", "hse06_gap_eV": 1.12, "r2scan_rvv10_gap_without_spin_orbit_coupling_eV": 0.81, "spin_orbit_coupling_included": true, "bare_ionisation_energy_eV": 5.69, "bare_electron_affinity_eV": 4.57}, "film": {"formula": "Sc5Si3", "space_group": "P6_3/mcm", "lattice_lengths_A": [7.882, 7.882, 5.826], "face": "(0001)", "cells_in_the_ending": 1, "outer_planes_before_relaxing": "Sc₂, Sc₃Si₃ at 1.5 Å, Sc₂ at 2.9 Å", "on_the_relaxed_bare_face": "each element's outermost atom lies at a depth of 0.0 Å for Sc and 1.3 Å for Si", "note": "The lattice lengths are the unstrained crystal's, and the bare levels the strained film's.", "bare_work_function_eV": 2.44}, "fit": "1 cell of Sc₅Si₃(0001) on 4 of InSe(0001), with [2-1-10] along [11-20], in 56.1 Å² and 80 atoms; the film is strained by +2.1% and +2.1% in the plane and −0.8% along its normal", "values": {"electron_barrier_eV": 0.61, "hole_barrier_eV": 0.51, "work_of_separation_J_per_m2": 1.89, "shortest_distance_across_A": 2.57, "interface_dipole_eV": -2.74}, "standard_errors": {}, "definitions": {"electron_barrier_eV": "The substrate's conduction edge less the Fermi level.", "hole_barrier_eV": "The Fermi level less the substrate's valence edge.", "work_of_separation_J_per_m2": "The energy to part the interface into two relaxed slabs, with the film still strained.", "shortest_distance_across_A": "The shortest distance between an atom of the substrate and one of the film.", "interface_dipole_eV": "How far joining raises the film's levels against the substrate's, from where a common vacuum level puts them."}, "search": ["the learned potential PET-MAD, with D3's dispersion, relaxed 32 placings of 3 pairs of endings, and has a work of separation of 2.10 J/m² for this one", "InSe ends, before relaxing and in one cell of its face, in Se, In at 1.3 Å", "Sc₅Si₃ ends, before relaxing and in one cell of its face, in Sc₂, Sc₃Si₃ at 1.5 Å, Sc₂ at 2.9 Å"], "other_endings": ["in the same DFT with Sc₅Si₃ ending in Sc, Sc₃Si₃ at 1.5 Å, Sc₂ at 2.9 Å (the cut goes through a plane of Sc₂, and leaves it partly filled, with Sc), which ranks 0.73 J/m² behind: electron barrier 0.74 eV, hole barrier 0.38 eV, dipole −2.49 eV and work of separation 1.14 J/m², with a bare work function of 2.82 eV for Sc₅Si₃ and Sc–Se nearest across (its joined cell's furthest atom, of In, moved 2.19 Å; less sure, for a rearranged joined cell and the start of a reaction or of mixing)", "in the same DFT with Sc₅Si₃ ending in Sc₃Si₃, Sc₂ at 1.5 Å, Sc₃Si₃ at 2.9 Å, which ranks 1.41 J/m² behind: electron barrier −0.21 eV, hole barrier 1.33 eV, dipole −0.12 eV and work of separation 0.49 J/m², with a bare work function of 4.24 eV for Sc₅Si₃ and Sc–Se nearest across (its joined cell's furthest atom, of Si, moved 0.29 Å; less sure, for charge in r²SCAN's own bands and a negative barrier)"], "bonding": "shortest distance across 2.57 Å (Sc–Se, the film's atom first); contacts within 1.17 times their covalent radii and 0.7 Å of both atoms' shortest: Sc–Se 19.6 per nm² at 2.57–3.05 Å", "structure": {"cell_A": [[8.051, 0.0, 0.0], [-4.026, 6.973, 0.0], [0.0, 0.0, 48.0]], "symbols": "Se In In Se Se In In Se Se In In Se Se In In Se Se In In Se Se In In Se Se In In Se Se In In Se Se In In Se Se In In Se Se In In Se Se In In Se Sc Sc Sc Si Si Si Sc Sc Sc Sc Sc Si Si Si Sc Sc Sc Sc Sc Si Si Si Sc Sc Sc Sc Sc Si Si Si Sc Sc", "substrate_atoms": 48, "positions_from_the_learned_potential_A": [[0.01, 2.33, 7.02], [2.02, 1.17, 8.29], [2.01, 1.16, 11.09], [0.0, 2.32, 12.35], [2.01, 1.16, 15.48], [0.0, 2.32, 16.75], [0.0, 2.32, 19.54], [2.01, 1.16, 20.81], [0.0, 2.32, 23.94], [2.01, 1.15, 25.22], [1.4, 0.39, 28.01], [-1.51, 3.22, 29.72], [-2.01, 5.82, 7.02], [0.01, 4.66, 8.29], [0.0, 4.65, 11.09], [-2.01, 5.81, 12.35], [0.0, 4.65, 15.48], [-2.01, 5.81, 16.75], [-2.01, 5.81, 19.54], [0.0, 4.65, 20.81], [-2.01, 5.81, 23.94], [0.0, 4.63, 25.24], [-0.88, 5.2, 27.87], [-3.4, 6.05, 30.92], [4.03, 2.33, 7.02], [6.04, 1.17, 8.29], [6.04, 1.16, 11.09], [4.03, 2.32, 12.35], [6.04, 1.16, 15.48], [4.03, 2.32, 16.75], [4.03, 2.32, 19.54], [6.04, 1.16, 20.81], [4.03, 2.32, 23.94], [6.02, 1.17, 25.11], [3.93, 2.52, 27.28], [2.36, 2.04, 29.93], [2.02, 5.82, 7.02], [4.03, 4.66, 8.29], [4.03, 4.65, 11.09], [2.01, 5.81, 12.35], [4.03, 4.65, 15.48], [2.01, 5.81, 16.75], [2.01, 5.81, 19.54], [4.03, 4.65, 20.81], [2.01, 5.81, 23.94], [4.05, 4.71, 25.34], [6.69, 0.94, 27.91], [1.26, 6.2, 29.53], [-1.15, 6.18, 40.98], [3.72, 4.35, 40.97], [-0.31, 1.05, 40.98], [1.76, 6.18, 40.96], [2.26, 1.82, 40.97], [-1.76, 3.57, 40.97], [4.78, 1.54, 39.86], [0.75, 3.85, 39.86], [2.77, 6.18, 38.25], [1.75, 0.95, 38.25], [-2.27, 4.45, 38.25], [-0.14, 6.18, 38.27], [3.21, 3.47, 38.27], [-0.82, 1.93, 38.27], [0.75, 3.86, 36.85], [4.78, 1.53, 36.85], [-1.28, 6.19, 35.42], [3.8, 4.47, 35.45], [-0.23, 0.94, 35.43], [1.64, 6.18, 35.43], [2.35, 1.97, 35.31], [-1.7, 3.46, 35.42], [4.82, 1.5, 33.94], [0.71, 3.88, 33.94], [2.76, 6.16, 32.64], [1.73, 0.91, 32.47], [-2.27, 4.4, 32.53], [-0.11, 6.17, 32.66], [3.16, 3.37, 32.83], [-0.84, 1.94, 32.7], [0.78, 3.89, 30.91], [4.75, 1.48, 30.9]], "relaxed_positions_A": [[0.01, 2.33, 7.02], [2.02, 1.17, 8.29], [2.01, 1.16, 11.09], [0.0, 2.32, 12.35], [2.01, 1.16, 15.48], [0.0, 2.32, 16.75], [0.0, 2.32, 19.54], [2.01, 1.16, 20.81], [0.0, 2.32, 23.94], [2.03, 1.18, 25.31], [1.25, 0.24, 28.12], [-1.52, 3.27, 29.78], [-2.01, 5.82, 7.02], [0.01, 4.66, 8.29], [0.0, 4.65, 11.09], [-2.01, 5.81, 12.35], [0.0, 4.65, 15.48], [-2.01, 5.81, 16.75], [-2.01, 5.81, 19.54], [0.0, 4.65, 20.81], [-2.01, 5.81, 23.94], [0.0, 4.62, 25.2], [-0.91, 5.18, 27.81], [-3.45, 6.08, 30.85], [4.03, 2.33, 7.02], [6.04, 1.17, 8.29], [6.04, 1.16, 11.09], [4.03, 2.32, 12.35], [6.04, 1.16, 15.48], [4.03, 2.32, 16.75], [4.03, 2.32, 19.54], [6.04, 1.16, 20.81], [4.03, 2.32, 23.94], [6.01, 1.17, 25.09], [3.9, 2.61, 27.44], [2.29, 2.01, 29.94], [2.02, 5.82, 7.02], [4.03, 4.66, 8.29], [4.03, 4.65, 11.09], [2.01, 5.81, 12.35], [4.03, 4.65, 15.48], [2.01, 5.81, 16.75], [2.01, 5.81, 19.54], [4.03, 4.65, 20.81], [2.01, 5.81, 23.94], [4.05, 4.7, 25.34], [6.61, 0.95, 27.82], [1.23, 6.15, 29.41], [-1.17, 6.18, 40.99], [3.71, 4.35, 40.98], [-0.32, 1.04, 40.99], [1.75, 6.18, 40.97], [2.24, 1.81, 40.98], [-1.78, 3.57, 40.98], [4.76, 1.53, 39.87], [0.74, 3.85, 39.87], [2.76, 6.18, 38.26], [1.74, 0.94, 38.26], [-2.28, 4.44, 38.26], [-0.15, 6.18, 38.28], [3.2, 3.46, 38.28], [-0.83, 1.92, 38.28], [0.74, 3.85, 36.86], [4.76, 1.53, 36.86], [-1.31, 6.18, 35.4], [3.79, 4.47, 35.46], [-0.24, 0.91, 35.44], [1.6, 6.18, 35.42], [2.34, 1.96, 35.31], [-1.69, 3.42, 35.38], [4.78, 1.5, 33.92], [0.71, 3.88, 33.94], [2.8, 6.18, 32.68], [1.71, 0.89, 32.49], [-2.28, 4.44, 32.49], [-0.08, 6.17, 32.63], [3.14, 3.36, 32.78], [-0.88, 1.98, 32.72], [0.79, 3.94, 30.9], [4.75, 1.45, 30.79]], "largest_force_eV_per_A": 0.066}, "notes_on_the_results": {"warnings": ["The joined cell has rearranged, moving an atom of In in InSe by 3.6 Å, and another search could end elsewhere.", "The crystals have begun to react or mix, and the values include that. These atoms have lost at least half of their shortest bonds to their own crystal, and are bonded to the other: 1 Se of InSe (from In to Sc)."]}, "run_times": ["structure search with the learned potential PET-MAD and D3 (80 atoms): 215 s on 16 vCPUs (AMD EPYC).", "r²SCAN+rVV10 potentials and edges of a bulk crystal in our DFT code (8 atoms): 8 s on 16 vCPUs (Intel Xeon).", "HSE06 band edges of a bulk crystal in our DFT code (8 atoms): 14 s on 16 vCPUs (Intel Xeon).", "r²SCAN+rVV10 relaxation of a slab in our DFT code, 7 runs (32 to 80 atoms): 28 to 399 s each on 16 vCPUs (AMD EPYC, Intel Xeon).", "r²SCAN+rVV10 single point of a slab in our DFT code, 7 runs (32 to 80 atoms): 47 to 411 s each on 16 vCPUs (Intel Xeon)."]}